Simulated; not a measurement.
{"formula": "YTiF7", "space_group": "P2_1/c", "property": "effective masses", "method": {"name": "r²SCAN without spin–orbit coupling or phonons, as the bare bands' conductivity masses, averaged over each edge's carriers at 300 K", "program": "The DFT code and BoltzTraP2 26.3.1"}, "notes": ["A carrier's mass is the harmonic mean over directions.", "The distance to the next band is the least at one k-point, among the states within 0.1 eV of the edge.", "A density-of-states mass gives the effective density of states at 300 K, and can lie under the conductivity mass where a band isn't parabolic.", "Values are capped at 50 mₑ. A heavier mass is only rough, and the interpolation's noise can make it far too light.", "Coordinates of k are in the reciprocal axes of the conventional cell.", "The remaining notes are on the crystal's structure and ground state.", "The gap of a halide in r²SCAN is typically 25 to 35% too narrow, by our tests."], "caution": "Some of these results are doubtful; see the notes after them.", "structure": {"cell": {"a": 8.75, "b": 5.441, "c": 11.759, "beta": 117.89}, "sites": [["Y", "4e", 0.1874, 0.2405, 0.2648], ["Ti", "4e", 0.2744, 0.7436, 0.0437], ["F", "4e", 0.0335, 0.5961, 0.7282], ["F", "4e", 0.0346, 0.7386, 0.9486], ["F", "4e", 0.2576, 0.5466, 0.1696], ["F", "4e", 0.2702, 0.0179, 0.1374], ["F", "4e", 0.2807, 0.0441, 0.4568], ["F", "4e", 0.2902, 0.5553, 0.4218], ["F", "4e", 0.4847, 0.2291, 0.3622]], "relaxed_in": "r²SCAN", "starting_structure": "a guess, made by putting other elements into another crystal's structure, and relaxing or resizing it with learned potentials"}, "values": {"electron_mass_mₑ": 22, "electron_masses_by_direction_mₑ": {"along b": 11, "at 3° from c": 28, "at 3° from the normal to the bc plane": "over 50"}, "electron_density_of_states_mass_mₑ": 22, "effective_density_of_conduction_states_at_300_K_per_cm3": 2.5e+21, "conduction_bottom_at": "zone-boundary point k = (0.5, 0, 0)", "distance_to_the_next_conduction_band_eV": 0.0, "hole_mass_mₑ": 23, "hole_masses_by_direction_mₑ": {"along b": 9.1, "normal to the ab plane": "over 50", "along a": "over 50"}, "hole_density_of_states_mass_mₑ": 16, "effective_density_of_valence_states_at_300_K_per_cm3": 1.6e+21, "valence_top_at": "Γ", "distance_to_the_next_valence_band_eV": 0.0}, "ground_state": {"method": "r²SCAN", "program": "dft", "energy_above_hull_meV_per_atom": 0, "magnetic_order": "none"}, "notes_on_the_results": {"notes": ["The conduction band comes within 0.02 eV of its bottom at Γ too.", "Electrons, whose edge lies at the zone-boundary point k = (0.5, 0, 0): 10.9 mₑ along b, 27.7 at 3° from c and 120 at 3° from the normal to the bc plane, with a harmonic mean of 22.0. Their band comes within 0.02 eV of that edge at Γ, where the gap counts as direct. Their density-of-states mass, with all bands and valleys, is 21.6 mₑ. Two bands meet at the edge, to within 5 meV.", "Holes, whose edge lies at Γ: 9.14 mₑ along b, 52 normal to the ab plane and 220 along a, with a harmonic mean of 22.5. Their density-of-states mass, with all bands and valleys, is 15.7 mₑ. At the edge's own wavevector, the next band lies 0.02 eV lower. Among the states within 0.1 eV of the edge, that vertical distance falls to zero.", "A check of the slopes at some points suggests that the interpolation makes the electrons about 12% too heavy."], "on_the_method": {"known_error": "We have no test on bands as narrow as its electrons' and holes', whose masses depend strongly on the functional, and whose real carriers often hop as small polarons."}}, "run_times": {"this_property": ["r²SCAN single point with band energies, 4 runs (36 atoms, 24 k-points): from 17 s (bands at 39 k-points) to 56 s (bands at 320 k-points) on 16 vCPUs (AMD EPYC), summing to 2.5 min.", "r²SCAN single point with band energies (36 atoms, 24 k-points, bands at 1 k-point): 20 s on 4 vCPUs (AMD EPYC).", "BoltzTraP2, band interpolation and Boltzmann transport (36 atoms, 25 bands, 89 irreducible k-points): 6 s on 4 vCPUs (AMD EPYC).", "Together these used 42 vCPU-minutes."]}}